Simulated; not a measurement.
{"formula": "Li2UPd5", "space_group": "I4/mmm", "property": "orbital make-up of the electronic states", "method": {"name": "r²SCAN, with Löwdin's projections of the states", "program": "our DFT code", "known_error": "In our tests on 61 crystals, our DFT code and VASP agreed within 0.05 eV on a centre and 1 point on a share nine times in ten, but another choice of orbitals often changes a share by 10 to 60% of itself, and typically moves a centre by 0.1 eV, or by 0.3 for an early metal's d and 0.7 for a metal's p."}, "notes": ["Our DFT code projects the states on free atoms' orbitals, made orthogonal by Löwdin's method, and our own script averages over energy, so counts and shares are approximate.", "A shell's centre is the mean energy of the middle 80% of its filled states, over all its element's atoms, and its marks are the means around their 10% and 90% points. Its count includes its share of the bonds, so a formally empty shell has one too.", "Energies are from the Fermi level, and states are counted down to −12 eV, or −17 for U 6d. A shell may have gaps between its marks, so its centre is a mean and needn't be a level. Weight in a distant band can pull a mark far out, and the centre too.", "In reality the 5f states of U are much changed by spin–orbit coupling and by correlation, which are left out, so their figures are only a rough guide.", "Densities of states are of both spins, and are converged to about 5%, except beside narrow peaks and in dips. Those at the Fermi level are averaged over about 0.1 eV, so beside a steep edge they take in its tail.", "The d shell of U is wide enough to take in part of the neighbours' states, so its weight in the filled states and at the Fermi level can be too high.", "The remaining notes are on the crystal's structure and ground state.", "A partly filled 5f shell has several states in r²SCAN, and a calculation can end in one that is up to 0.1 eV per atom above the lowest, with another gap and another ranking of the magnetic orders. In our tests, r²SCAN's volumes for metals with moments on uranium ran from 4% too small to 7% too large.", "DFT can miss strong correlation in the 5f bands of uranium, so the real states at the Fermi level may be quite different.", "r²SCAN can give a metal moments that are too large, or that the real one lacks, and can choose the wrong order."], "caution": "Some of these results are doubtful; see the notes after them.", "values": {"filled_shells": {"U 6d": {"electrons_per_atom": 2.8, "centre_eV": -3.71, "lower_mark_eV": -5.3, "upper_mark_eV": -1.0}, "U 5f": {"electrons_per_atom": 2.9, "centre_eV": -1.39, "lower_mark_eV": -3.9, "upper_mark_eV": -0.5}, "Pd 4d": {"electrons_per_atom": 9.3, "centre_eV": -3.4, "lower_mark_eV": -4.9, "upper_mark_eV": -1.9}}, "states_at_the_fermi_level_per_eV_per_atom": 0.38, "mean_states_per_eV_per_atom_in_ranges_from_the_fermi_level": {"−1.5 to 0 eV": 0.42, "−0.3 to 0 eV": 0.21, "0 to 0.3 eV": 0.68, "0 to 1.5 eV": 0.96}, "shares_at_the_fermi_level_percent": {"Pd 4d": 22, "U 6d": 16, "U 5f": 16, "the rest": 46}, "states_at_the_fermi_level_per_eV_per_atom_of_its_element": {"U 6d": 0.49, "U 5f": 0.48, "Pd 4d": 0.13}}, "structure": {"cell": {"a": 4.183, "c": 14.007}, "sites": [["Li", "4e", 0, 0, 0.2505], ["U", "2a", 0, 0, 0], ["Pd", "2b", 0, 0, 0.5], ["Pd", "8g", 0, 0.5, 0.1398]], "relaxed_in": "r²SCAN", "starting_structure": "a guess, made by putting other elements into another crystal's structure, and relaxing or resizing it with learned potentials"}, "ground_state": {"method": "r²SCAN", "program": "our DFT code", "energy_above_hull_meV_per_atom": 0, "magnetic_order": "antiferromagnetic"}, "notes_on_the_results": {"notes": ["Within 1.5 eV of the Fermi level the density of states, per eV and atom and averaged over about 0.1 eV, is highest (1.52) at +1.25 eV. Within 1.5 eV of the Fermi level it is lowest (0.19) at −0.25 eV.", "The rest of the states lies in shells that aren't named, such as most elements' outer s, or in no orbital, as between the atoms. At the Fermi level it is so large that the named shells are a poor description. Most metals' empty p shells aren't projected on, so their neighbours' counts and shares take in part of that weight.", "The remaining notes are on the crystal's structure and ground state.", "The ground state's moments on uranium are the spins alone, without the orbital moments that spin–orbit coupling brings. The real moments on uranium, and their order, may be quite different, and in many such metals they vanish.", "Spin–orbit coupling takes the ground state's density of states at the Fermi level from 0.38 to 0.47 per eV per atom."]}, "run_times": {"this_property": ["Our DFT code, r²SCAN single point with density of states (16 atoms, 405 k-points, 2,048-point k-mesh for the density of states, spin-polarised): 7.2 min on 16 vCPUs (Intel Xeon)."]}}